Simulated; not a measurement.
{"material": "Fd-3m Ag₂MoO₄(111) on P6₃/mmc InGaO₃(0001)", "family": "junctions of semiconductors and insulators", "design": {"substrate": "InGaO3", "film": "Ag2MoO4", "fit": 1}, "method": "One abrupt interface between two stoichiometric slabs in vacuum, at 0 K, with the film strained to the substrate. Indices are on the axes of each space group's standard setting. Each crystal was relaxed beforehand in r²SCAN+rVV10 in VASP. The learned potential PET-MAD ranked its faces and endings, and with D3 chose the arrangement, and but for magnetic metals and some other magnets set the film's thinning and inner displacements and each slab's far face, which DFT holds as they are. r²SCAN+rVV10 in our DFT code (PAW, 480 eV, dipole correction) relaxed up to 6 Å on each side of the interface, and the same atoms of each slab alone, for up to three pairs of endings. The values are those of the pair with the highest work of separation less the cost of its two cuts, which is the potential's less what the bare slabs gain in DFT. Band edges are those of the unstrained bulk crystals in HSE06, plus any spin–orbit shift from r²SCAN in VASP, lined up by the atoms' potentials in each slab's middle, and followed to the interface along any field there.", "check_against_measurements": {"summary": "The valence offsets were compared with published measurements on 103 pairs, whatever face was measured, and the conduction offsets on 40, many of them derived from measured gaps. They were 0.91 and 0.93 eV off (root mean square). Half of the valence offsets were within 0.38 eV, but 19 missed by over 1 eV, and the worst by 3.9 eV. Sorted afterwards, those with a face that is said to be made neutral by a partly filled plane, or with a warning of a field, did no better than predicting no change, and those with a gap of over 6 eV were about 1.2 eV off. The work and the dipole are unchecked. About a fifth of the library was added after this comparison: most of its magnets, ordered alloys and semimetals, every crystal of over 24 atoms, and those with Pr, Nd or a noble gas.", "properties": {"valence offset": {"bar": "missed, with a mean error in a change of 0.92 eV, against a bar of 0.35 and 1.76 for predicting no change", "least_change_taken_as_resolved": "0.95 eV"}, "conduction offset": {"bar": "missed, with a mean error in a change of 0.70 eV, against a bar of 0.35 and 1.42 for predicting no change", "least_change_taken_as_resolved": "0.95 eV"}}}, "known_limit": "Our DFT code often warns that a k-mesh, which is shifted off Γ, lacks the crystal's symmetry. For 107 bulk crystals with that warning, the HSE06 gaps were within 0.1 eV of VASP's. Its effect on the slabs is untested.", "warnings": ["Nothing tests how far the two crystals would react in time, or whether this interface could be grown. Other faces, endings or oxygen contents can give very different values."], "caution": "Some of these results are doubtful; see the notes after them.", "substrate": {"formula": "InGaO3", "space_group": "P6_3/mmc", "lattice_lengths_A": [3.322, 3.322, 12.027], "face": "(0001)", "cells_in_the_ending": 2, "outer_planes_before_relaxing": "GaO, O₂ at 2.0 Å", "on_the_relaxed_bare_face": "each element's outermost atom lies at a depth of 0.0 Å for O, 0.7 Å for Ga and 3.5 Å for In", "hse06_gap_eV": 3.3, "r2scan_rvv10_gap_without_spin_orbit_coupling_eV": 2.19, "spin_orbit_coupling_included": true, "bare_ionisation_energy_eV": 8.01, "bare_electron_affinity_eV": 4.71}, "film": {"formula": "Ag2MoO4", "space_group": "Fd-3m", "lattice_lengths_A": [9.24, 9.24, 9.24], "face": "(111)", "cells_in_the_ending": 2, "outer_planes_before_relaxing": "Ag₃, O₈ at 1.4 Å, Mo₂ at 2.0 Å, Ag₂ at 2.7 Å", "on_the_relaxed_bare_face": "each element's outermost atom lies at a depth of 0.0 Å for O, 0.6 Å for Ag and 1.1 Å for Mo", "note": "The lattice lengths are the unstrained crystal's, and the bare levels the strained film's.", "hse06_gap_eV": 3.5, "r2scan_rvv10_gap_without_spin_orbit_coupling_eV": 2.34, "spin_orbit_coupling_included": true, "bare_ionisation_energy_eV": 6.94, "bare_electron_affinity_eV": 3.45}, "fit": "2 cells of Ag₂MoO₄(111) on 8 of InGaO₃(0001), with [1-10] along [11-20], in 76.4 Å² and 232 atoms; the film is strained by +1.7% and +1.7% in the plane and −2.2% along its normal", "values": {"valence_offset_eV": 1.76, "conduction_offset_eV": 1.96, "work_of_separation_J_per_m2": 1.3, "shortest_distance_across_A": 1.88, "interface_dipole_eV": 0.7, "alignment": "staggered (type II), with the lower conduction edge in InGaO₃ and the higher valence edge in Ag₂MoO₄"}, "standard_errors": {}, "definitions": {"valence_offset_eV": "The film's valence edge less the substrate's.", "conduction_offset_eV": "The film's conduction edge less the substrate's.", "work_of_separation_J_per_m2": "The energy to part the interface into two relaxed slabs, with the film still strained.", "shortest_distance_across_A": "The shortest distance between an atom of the substrate and one of the film.", "interface_dipole_eV": "How far joining raises the film's levels against the substrate's, from where a common vacuum level puts them."}, "search": ["the learned potential PET-MAD, with D3's dispersion, relaxed 64 placings of 2 pairs of endings, and has a work of separation of 1.29 J/m² for this one", "InGaO₃(0001) is made neutral by a partly filled outer plane, and ends, before relaxing and in 2 cells of its face, in GaO, O₂ at 2.0 Å", "Ag₂MoO₄(111) is made neutral by a partly filled outer plane, and ends, before relaxing and in 2 cells of its face, in Ag₃, O₈ at 1.4 Å, Mo₂ at 2.0 Å, Ag₂ at 2.7 Å"], "other_endings": ["in the same DFT with Ag₂MoO₄ ending in O₂, Ag at 1.1 Å, Mo₂ at 1.8 Å, O₆ at 2.4 Å, which ranks 0.24 J/m² behind: valence offset +1.08 eV, conduction offset +1.28 eV, dipole +0.47 eV and work of separation 1.12 J/m², with a bare ionisation energy of 7.39 eV for Ag₂MoO₄ and O–Ga nearest across (its joined cell's furthest atom, of Ag, moved 2.27 Å; less sure, for a rearranged joined cell and a rearranged bare slab)"], "bonding": "shortest distance across 1.88 Å (O–Ga, the film's atom first); contacts within 1.17 times their covalent radii and 0.7 Å of both atoms' shortest: O–Ga 5.2 per nm² at 1.88–1.91 Å, Ag–O 6.5 per nm² at 2.17–2.33 Å, Mo–O 1.3 per nm² at 2.29 Å", "structure": {"cell_A": [[-6.643, 0.0, 0.0], [0.0, -11.506, 0.0], [0.0, 0.0, 53.76]], "symbols": "Ga O O O In In O O Ga O Ga O O O In In O O Ga O Ga O O O In In O O O Ga Ga O O O In In O O Ga O Ga O O O In In O O Ga O Ga O O O In In O O O Ga Ga O O O In In O O Ga O Ga O O O In In O O Ga O Ga O O O In In O O O Ga Ga O O O In In O O Ga O Ga O O O In In O O Ga O Ga O O O In In O O O Ga Ag Ag Ag O O O O O O O O Mo Mo Ag Ag Mo Mo O O O O O O O O Ag Ag Ag Ag Ag Ag O O O O O O O O Mo Mo Ag Ag Mo Mo O O O O O O O O Ag Ag Ag Ag Ag Ag O O O O O O O O Mo Mo Ag Ag Mo Mo O O O O O O O O Ag Ag Ag Ag Ag Ag O O O O O O O O Mo Mo Ag Ag Mo Mo O O O O O O O O Ag Ag Ag", "substrate_atoms": 120, "positions_from_the_learned_potential_A": [[-4.61, -10.34, 7.45], [-5.38, -8.86, 6.75], [-3.36, -7.69, 9.31], [-4.94, -10.52, 9.23], [-1.7, -8.65, 10.27], [-4.95, -8.61, 10.42], [-4.99, -6.72, 11.43], [-6.63, -9.58, 11.36], [-4.98, -6.71, 13.35], [-1.66, -8.63, 13.35], [-6.64, -9.59, 13.35], [-4.98, -8.63, 13.35], [-4.98, -6.71, 15.3], [-6.64, -9.59, 15.3], [-1.66, -8.63, 16.36], [-4.98, -8.63, 16.36], [-3.32, -7.67, 17.41], [-4.98, -10.55, 17.41], [-3.32, -7.67, 19.36], [-1.66, -8.63, 19.36], [-4.98, -10.55, 19.36], [-4.98, -8.63, 19.36], [-3.31, -7.64, 21.32], [-5.01, -10.57, 21.34], [-1.7, -8.66, 22.36], [-4.95, -8.64, 22.39], [-4.99, -6.69, 23.41], [-0.02, -9.58, 23.5], [-1.6, -8.63, 25.9], [-0.23, -9.69, 25.35], [-6.27, -7.46, 7.45], [-0.4, -5.99, 6.75], [-5.02, -4.82, 9.31], [-6.6, -7.65, 9.23], [-3.36, -5.78, 10.27], [-6.61, -5.73, 10.42], [-0.01, -3.84, 11.43], [-1.65, -6.7, 11.36], [-0.0, -3.84, 13.35], [-3.32, -5.75, 13.35], [-1.66, -6.71, 13.35], [-6.64, -5.75, 13.35], [-0.0, -3.84, 15.3], [-1.66, -6.71, 15.3], [-3.32, -5.75, 16.36], [-6.64, -5.75, 16.36], [-4.98, -4.79, 17.41], [-6.64, -7.67, 17.41], [-4.98, -4.79, 19.36], [-3.32, -5.75, 19.36], [-6.64, -7.67, 19.36], [-6.64, -5.75, 19.36], [-4.94, -4.8, 21.31], [-0.02, -7.69, 21.36], [-3.33, -5.77, 22.36], [-6.63, -5.76, 22.31], [-6.63, -3.83, 23.31], [-1.65, -6.72, 23.53], [-2.98, -5.55, 25.91], [-1.83, -6.91, 25.36], [-2.95, -1.71, 7.45], [-3.72, -0.23, 6.75], [-1.7, -10.57, 9.31], [-3.28, -1.89, 9.23], [-0.04, -0.02, 10.27], [-3.29, -11.49, 10.42], [-3.33, -9.59, 11.43], [-4.97, -0.95, 11.36], [-3.32, -9.59, 13.35], [0.0, 0.0, 13.35], [-4.98, -0.96, 13.35], [-3.32, 0.0, 13.35], [-3.32, -9.59, 15.3], [-4.98, -0.96, 15.3], [0.0, 0.0, 16.36], [-3.32, 0.0, 16.36], [-1.66, -10.55, 17.41], [-3.32, -1.92, 17.41], [-1.66, -10.55, 19.36], [0.0, 0.0, 19.36], [-3.32, -1.92, 19.36], [-3.32, 0.0, 19.36], [-1.63, -10.54, 21.31], [-3.33, -1.91, 21.33], [-0.02, -0.0, 22.34], [-3.3, -11.46, 22.4], [-3.33, -9.57, 23.38], [-4.98, -1.0, 23.47], [-6.43, -11.41, 25.82], [-5.12, -1.06, 25.31], [-1.29, -4.58, 7.45], [-2.06, -3.11, 6.75], [-0.04, -1.94, 9.31], [-1.62, -4.77, 9.23], [-5.02, -2.9, 10.27], [-1.63, -2.86, 10.42], [-1.67, -0.96, 11.43], [-3.31, -3.83, 11.36], [-1.66, -0.96, 13.35], [-4.98, -2.88, 13.35], [-3.32, -3.84, 13.35], [-1.66, -2.88, 13.35], [-1.66, -0.96, 15.3], [-3.32, -3.84, 15.3], [-4.98, -2.88, 16.36], [-1.66, -2.88, 16.36], [-6.64, -1.92, 17.41], [-1.66, -4.79, 17.41], [-6.64, -1.92, 19.36], [-4.98, -2.88, 19.36], [-1.66, -4.79, 19.36], [-1.66, -2.88, 19.36], [-6.63, -1.9, 21.3], [-1.69, -4.81, 21.35], [-4.99, -2.88, 22.28], [-1.65, -2.85, 22.33], [-1.65, -0.97, 23.37], [-3.32, -3.81, 23.5], [-4.84, -2.78, 25.91], [-3.44, -3.84, 25.34], [-6.3, -3.75, 45.93], [-2.44, -6.92, 46.37], [-3.13, -9.75, 46.42], [-2.86, -2.14, 45.22], [-1.76, -11.02, 45.51], [-6.63, -1.8, 45.29], [-0.43, -7.93, 46.03], [-5.57, -5.57, 46.51], [-4.23, -8.01, 47.01], [-1.89, -5.04, 45.36], [-5.15, -10.14, 45.21], [-1.55, -1.1, 44.76], [-5.45, -7.22, 45.91], [-1.6, -8.78, 44.23], [-4.79, -2.45, 43.97], [-2.01, -4.95, 43.6], [-5.0, -10.18, 43.49], [-1.59, -0.93, 42.96], [-4.95, -7.17, 44.23], [-0.64, -4.0, 43.02], [-1.85, -6.59, 42.94], [-3.55, -4.19, 43.06], [-3.45, -9.43, 42.98], [-4.98, -0.36, 42.95], [-6.46, -9.39, 42.78], [-6.62, -7.45, 41.59], [-1.7, -10.48, 41.59], [-3.7, -7.43, 41.72], [-3.31, -1.85, 41.58], [-5.26, -4.89, 41.78], [-6.56, -1.93, 41.67], [-3.17, -5.59, 40.24], [-1.67, -3.08, 40.26], [-0.25, -5.55, 40.26], [-6.49, -11.34, 40.24], [-4.99, -8.83, 40.26], [-3.57, -11.3, 40.26], [-1.68, -8.56, 40.19], [-5.0, -2.81, 40.19], [-1.71, -4.74, 39.66], [-5.03, -10.5, 39.66], [-1.69, -0.9, 39.03], [-5.01, -6.65, 39.03], [-1.67, -8.56, 38.4], [-5.0, -2.8, 38.4], [-1.71, -4.74, 37.87], [-5.03, -10.49, 37.87], [-0.21, -7.71, 37.82], [-1.71, -10.22, 37.81], [-3.14, -7.76, 37.8], [-3.53, -1.96, 37.82], [-5.03, -4.47, 37.81], [-6.46, -2.0, 37.8], [-0.03, -11.44, 36.42], [-1.69, -2.82, 36.42], [-3.35, -11.44, 36.42], [-3.35, -5.69, 36.42], [-5.01, -8.57, 36.42], [-0.03, -5.69, 36.42], [-3.17, -9.42, 35.02], [-1.67, -6.91, 35.04], [-0.25, -9.38, 35.04], [-6.49, -3.67, 35.02], [-4.99, -1.16, 35.04], [-3.57, -3.63, 35.04], [-1.68, -0.89, 34.98], [-5.0, -6.64, 34.98], [-1.71, -8.58, 34.44], [-5.03, -2.83, 34.44], [-1.69, -4.73, 33.82], [-5.01, -10.49, 33.82], [-1.67, -0.89, 33.19], [-5.0, -6.64, 33.19], [-1.71, -8.58, 32.65], [-5.03, -2.82, 32.65], [-0.21, -0.04, 32.61], [-1.71, -2.55, 32.59], [-3.14, -0.08, 32.59], [-3.53, -5.8, 32.61], [-5.03, -8.31, 32.59], [-6.46, -5.84, 32.59], [-0.15, -3.87, 31.19], [-1.63, -6.51, 31.14], [-3.18, -3.84, 31.14], [-3.44, -9.62, 31.13], [-4.97, -0.69, 31.1], [-6.48, -9.58, 31.14], [-3.16, -1.79, 29.81], [-1.62, -10.76, 30.21], [-0.19, -1.81, 30.12], [-6.47, -7.55, 29.77], [-5.01, -5.0, 30.17], [-3.53, -7.51, 30.18], [-2.35, -5.09, 28.91], [-5.45, -11.02, 28.7], [-1.6, -0.89, 29.5], [-4.91, -6.64, 29.47], [-1.29, -8.44, 28.32], [-4.82, -2.61, 28.49], [-1.43, -4.65, 27.51], [-4.55, -10.34, 27.38], [-1.45, -0.72, 27.81], [-4.69, -6.51, 27.77], [-0.02, -3.89, 28.15], [-0.61, -6.09, 26.62], [-2.1, -3.23, 26.53], [-3.24, -9.53, 28.14], [-3.81, -0.12, 26.29], [-5.46, -9.03, 26.45], [-4.92, -6.98, 25.59], [-6.23, -4.53, 25.32], [-1.77, -1.1, 25.58]], "relaxed_positions_A": [[-4.61, -10.34, 7.45], [-5.38, -8.86, 6.75], [-3.36, -7.69, 9.31], [-4.94, -10.52, 9.23], [-1.7, -8.65, 10.27], [-4.95, -8.61, 10.42], [-4.99, -6.72, 11.43], [-6.63, -9.58, 11.36], [-4.98, -6.71, 13.35], [-1.66, -8.63, 13.35], [-6.64, -9.59, 13.35], [-4.98, -8.63, 13.35], [-4.98, -6.71, 15.3], [-6.64, -9.59, 15.3], [-1.66, -8.63, 16.36], [-4.98, -8.63, 16.36], [-3.32, -7.67, 17.41], [-4.98, -10.55, 17.41], [-3.32, -7.67, 19.36], [-1.66, -8.63, 19.36], [-4.98, -10.55, 19.36], [-4.98, -8.63, 19.36], [-3.31, -7.63, 21.31], [-5.02, -10.57, 21.32], [-1.7, -8.65, 22.37], [-4.96, -8.64, 22.39], [-4.99, -6.69, 23.41], [-0.02, -9.56, 23.49], [-1.63, -8.65, 25.85], [-0.26, -9.72, 25.34], [-6.27, -7.46, 7.45], [-0.4, -5.99, 6.75], [-5.02, -4.82, 9.31], [-6.6, -7.65, 9.23], [-3.36, -5.78, 10.27], [-6.61, -5.73, 10.42], [-0.01, -3.84, 11.43], [-1.65, -6.7, 11.36], [0.0, -3.84, 13.35], [-3.32, -5.75, 13.35], [-1.66, -6.71, 13.35], [-6.64, -5.75, 13.35], [0.0, -3.84, 15.3], [-1.66, -6.71, 15.3], [-3.32, -5.75, 16.36], [-6.64, -5.75, 16.36], [-4.98, -4.79, 17.41], [-6.64, -7.67, 17.41], [-4.98, -4.79, 19.36], [-3.32, -5.75, 19.36], [-6.64, -7.67, 19.36], [-6.64, -5.75, 19.36], [-4.94, -4.8, 21.31], [-0.02, -7.69, 21.34], [-3.33, -5.76, 22.39], [-6.63, -5.76, 22.32], [-6.64, -3.83, 23.31], [-1.64, -6.71, 23.52], [-2.86, -5.47, 25.89], [-1.78, -6.91, 25.38], [-2.95, -1.71, 7.45], [-3.72, -0.23, 6.75], [-1.7, -10.57, 9.31], [-3.28, -1.89, 9.23], [-0.04, -0.02, 10.27], [-3.29, -11.49, 10.42], [-3.33, -9.59, 11.43], [-4.97, -0.95, 11.36], [-3.32, -9.59, 13.35], [0.0, 0.0, 13.35], [-4.98, -0.96, 13.35], [-3.32, 0.0, 13.35], [-3.32, -9.59, 15.3], [-4.98, -0.96, 15.3], [0.0, 0.0, 16.36], [-3.32, 0.0, 16.36], [-1.66, -10.55, 17.41], [-3.32, -1.92, 17.41], [-1.66, -10.55, 19.36], [0.0, 0.0, 19.36], [-3.32, -1.92, 19.36], [-3.32, 0.0, 19.36], [-1.63, -10.54, 21.3], [-3.34, -1.92, 21.32], [-0.02, -0.0, 22.37], [-3.31, -11.47, 22.39], [-3.33, -9.58, 23.36], [-4.97, -0.99, 23.44], [-6.55, -11.47, 25.66], [-5.16, -1.05, 25.29], [-1.29, -4.58, 7.45], [-2.06, -3.11, 6.75], [-0.04, -1.94, 9.31], [-1.62, -4.77, 9.23], [-5.02, -2.9, 10.27], [-1.63, -2.86, 10.42], [-1.67, -0.96, 11.43], [-3.31, -3.83, 11.36], [-1.66, -0.96, 13.35], [-4.98, -2.88, 13.35], [-3.32, -3.84, 13.35], [-1.66, -2.88, 13.35], [-1.66, -0.96, 15.3], [-3.32, -3.84, 15.3], [-4.98, -2.88, 16.36], [-1.66, -2.88, 16.36], [-6.64, -1.92, 17.41], [-1.66, -4.79, 17.41], [-6.64, -1.92, 19.36], [-4.98, -2.88, 19.36], [-1.66, -4.79, 19.36], [-1.66, -2.88, 19.36], [-6.63, -1.9, 21.29], [-1.69, -4.81, 21.33], [-4.99, -2.88, 22.3], [-1.65, -2.85, 22.33], [-1.67, -0.98, 23.36], [-3.31, -3.81, 23.51], [-4.92, -2.79, 25.83], [-3.44, -3.78, 25.37], [-6.28, -3.77, 45.89], [-2.42, -6.93, 46.33], [-3.12, -9.76, 46.38], [-2.84, -2.15, 45.19], [-1.74, -11.04, 45.47], [-6.62, -1.81, 45.26], [-0.41, -7.95, 45.99], [-5.55, -5.58, 46.47], [-4.21, -8.02, 46.98], [-1.88, -5.05, 45.32], [-5.14, -10.15, 45.17], [-1.54, -1.12, 44.72], [-5.43, -7.23, 45.88], [-1.58, -8.79, 44.19], [-4.77, -2.46, 43.93], [-1.99, -4.96, 43.57], [-4.99, -10.19, 43.45], [-1.58, -0.95, 42.92], [-4.93, -7.18, 44.2], [-0.63, -4.01, 42.99], [-1.83, -6.61, 42.9], [-3.54, -4.21, 43.02], [-3.43, -9.44, 42.94], [-4.97, -0.38, 42.92], [-6.45, -9.41, 42.74], [-6.6, -7.47, 41.56], [-1.69, -10.49, 41.55], [-3.68, -7.44, 41.69], [-3.3, -1.86, 41.54], [-5.24, -4.91, 41.75], [-6.54, -1.94, 41.64], [-3.16, -5.6, 40.2], [-1.66, -3.09, 40.22], [-0.23, -5.56, 40.22], [-6.48, -11.35, 40.2], [-4.98, -8.84, 40.22], [-3.56, -11.31, 40.22], [-1.66, -8.57, 40.16], [-4.98, -2.82, 40.16], [-1.69, -4.76, 39.62], [-5.02, -10.51, 39.62], [-1.68, -0.91, 39.0], [-5.0, -6.66, 39.0], [-1.66, -8.57, 38.37], [-4.98, -2.82, 38.37], [-1.69, -4.75, 37.83], [-5.01, -10.51, 37.83], [-0.2, -7.73, 37.79], [-1.69, -10.24, 37.77], [-3.12, -7.77, 37.77], [-3.52, -1.97, 37.79], [-5.01, -4.48, 37.77], [-6.44, -2.02, 37.77], [-0.02, -11.46, 36.39], [-1.68, -2.83, 36.39], [-3.34, -11.46, 36.39], [-3.34, -5.7, 36.39], [-5.0, -8.58, 36.39], [-0.02, -5.7, 36.39], [-3.16, -9.43, 34.99], [-1.66, -6.92, 35.01], [-0.23, -9.39, 35.01], [-6.48, -3.68, 34.99], [-4.98, -1.17, 35.01], [-3.56, -3.64, 35.01], [-1.66, -0.9, 34.94], [-4.98, -6.65, 34.94], [-1.69, -8.59, 34.41], [-5.02, -2.84, 34.41], [-1.68, -4.75, 33.78], [-5.0, -10.5, 33.78], [-1.66, -0.9, 33.15], [-4.98, -6.65, 33.15], [-1.69, -8.59, 32.62], [-5.01, -2.84, 32.62], [-0.2, -0.06, 32.57], [-1.69, -2.57, 32.56], [-3.12, -0.1, 32.55], [-3.52, -5.81, 32.57], [-5.01, -8.32, 32.56], [-6.44, -5.85, 32.55], [-0.1, -3.86, 31.18], [-1.59, -6.54, 31.13], [-3.2, -3.82, 31.14], [-3.41, -9.62, 31.17], [-4.98, -0.72, 31.08], [-6.5, -9.56, 31.15], [-3.16, -1.74, 29.76], [-1.6, -10.75, 30.17], [-0.21, -1.82, 30.03], [-6.39, -7.54, 29.7], [-4.99, -4.99, 30.07], [-3.51, -7.53, 30.17], [-2.27, -5.19, 29.02], [-5.41, -10.98, 28.69], [-1.6, -0.87, 29.43], [-4.84, -6.64, 29.4], [-1.27, -8.48, 28.41], [-4.84, -2.7, 28.57], [-1.49, -4.69, 27.55], [-4.51, -10.32, 27.37], [-1.47, -0.64, 27.74], [-4.57, -6.58, 27.69], [-0.04, -3.9, 28.04], [-0.6, -6.14, 26.68], [-2.33, -3.21, 26.79], [-3.19, -9.49, 28.09], [-3.85, -0.11, 26.25], [-5.47, -9.08, 26.42], [-4.92, -6.94, 25.57], [-6.32, -4.54, 25.33], [-1.82, -1.29, 25.56]], "largest_force_eV_per_A": 0.069}, "notes_on_the_results": {"warnings": ["InGaO₃'s bare levels, and so the dipole, are those of its partly filled plane, and may be far from a real surface's. So may the line-up, where the crystals hardly bond.", "Ag₂MoO₄'s bare levels, and so the dipole, are those of its partly filled plane, and may be far from a real surface's. So may the line-up, where the crystals hardly bond.", "The joined cell has rearranged, moving an atom of Ag in Ag₂MoO₄ by 1.9 Å, and another search could end elsewhere.", "Alone, the slab of Ag₂MoO₄ has rearranged, moving an atom of O by 1.9 Å. Its bare levels are that slab's, and the work is measured against it.", "In the joined cell, through much of the slab of Ag₂MoO₄, some distances between neighbours have changed by about 0.4 Å beyond any strain, so it may no longer have the structure that is named."]}, "run_times": ["structure search with the learned potential PET-MAD and D3 (232 atoms): 942 s on 16 vCPUs (AMD EPYC).", "r²SCAN+rVV10 potentials and edges of a bulk crystal in our DFT code, 2 runs (10 to 14 atoms): 6 to 8 s each on 16 vCPUs (AMD EPYC, Intel Xeon).", "HSE06 band edges of a bulk crystal in our DFT code, 2 runs (10 to 14 atoms): 8 to 13 s each on 16 vCPUs (AMD EPYC).", "r²SCAN+rVV10 relaxation of a slab in our DFT code, 5 runs (112 to 232 atoms): 156 to 2,975 s each on 16 vCPUs (Intel Xeon).", "r²SCAN+rVV10 single point of a slab in our DFT code, 5 runs (112 to 232 atoms): 89 to 499 s each on 16 vCPUs (Intel Xeon)."]}